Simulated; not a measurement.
{"series": "Adsorption of SiMe2Cl2 on bare oxides", "what_changes": "the oxide", "about": "These values are gathered from the members' own records, and the series may have further members that aren't given here. A pair of members is compared in the methods that have both. The methods disagree on it if two put it in opposite orders, each by more than any stated margin, and it's otherwise too close to tell if one is within that margin. Signs are counted likewise. A percentage is null where the mean size is within the margin. Agreement between methods doesn't show that they're right.", "quantities": [{"quantity": "adsorption energy, in eV", "methods_and_checks": ["Plane-wave PAW DFT, with one adsorbate in a periodic slab's cell. A learned potential proposed the poses, r²SCAN+rVV10 relaxed the best, and the other functionals took its lowest structure, which they relaxed again on metals and left as it was elsewhere, so another form may be lower in them. Each value is for the lowest structure found in which the adsorbate stays whole, counted from the clean slab and the free adsorbate, and is negative for binding. A member that reacted in every start, or in effect in its lowest structure, is missing. Reactions weren't searched for and no barrier was calculated, so a member with no remark on a lower product may be only metastable too. Members can also differ in their cell, as each one's coverage shows, and unlike surfaces in their slab's thickness and in how fully they're ended."], "members": [{"member": "bare α-Al₂O₃(0001)", "note": "0.7 per nm²; Cl bonded to the surface's Al at 2.38 Å; the search also met a lower product of a reaction, at -2.11 eV in r²SCAN+rVV10; its class is unchecked against measurements", "r²SCAN+rVV10": -1.08, "rev-vdW-DF2": -0.97, "RPBE-D3": -1.04, "HSE06-D3": -1.27, "ωB97M-V": -1.1}, {"member": "bare anatase TiO₂(101)", "note": "0.9 per nm²; Cl bonded to the surface's Ti at 2.92 Å; the search also met a lower product of a reaction, at -1.53 eV in r²SCAN+rVV10; its class is unchecked against measurements", "r²SCAN+rVV10": -0.85, "rev-vdW-DF2": -0.69, "RPBE-D3": -0.66, "HSE06-D3": -0.98, "ωB97M-V": -0.9}, {"member": "bare monoclinic ZrO₂(-111)", "note": "0.8 per nm²; Cl bonded to the surface's Zr at 2.98 Å; the search also met a lower product of a reaction, at -2.79 eV in r²SCAN+rVV10; its class is unchecked against measurements", "r²SCAN+rVV10": -0.87, "rev-vdW-DF2": -0.68, "RPBE-D3": -0.63, "HSE06-D3": -1.03, "ωB97M-V": -0.95}, {"member": "bare monoclinic HfO₂(-111)", "note": "0.8 per nm²; Cl bonded to the surface's Hf at 2.94 Å; the search also met a lower product of a reaction, at -2.85 eV in r²SCAN+rVV10; its class is unchecked against measurements", "r²SCAN+rVV10": -0.9, "rev-vdW-DF2": -0.68, "RPBE-D3": -0.61, "HSE06-D3": -1.02, "ωB97M-V": -0.97}], "agreement": {"margin": 0.05, "all methods": {"on_each_member's_sign": {"agree": 4, "disagree": 0}, "on_each_pair's_order": {"agree": 3, "disagree": 0, "too_close_to_tell": 3}}, "rev-vdW-DF2 against r²SCAN+rVV10": {"on_each_member's_sign": {"agree": 4, "disagree": 0}, "on_each_pair's_order": {"agree": 3, "disagree": 0, "too_close_to_tell": 3}, "mean_difference": 0.17, "mean_absolute_difference_as_percent_of_the_mean_size": 18.4, "mean_absolute_difference_in_changes_between_members_as_percent_of_their_mean_size": 50.0}, "RPBE-D3 against r²SCAN+rVV10": {"on_each_member's_sign": {"agree": 4, "disagree": 0}, "on_each_pair's_order": {"agree": 3, "disagree": 0, "too_close_to_tell": 3}, "mean_difference": 0.19, "mean_absolute_difference_as_percent_of_the_mean_size": 20.5, "mean_absolute_difference_in_changes_between_members_as_percent_of_their_mean_size": 111.1}, "HSE06-D3 against r²SCAN+rVV10": {"on_each_member's_sign": {"agree": 4, "disagree": 0}, "on_each_pair's_order": {"agree": 3, "disagree": 0, "too_close_to_tell": 3}, "mean_difference": -0.15, "mean_absolute_difference_as_percent_of_the_mean_size": 16.2, "mean_absolute_difference_in_changes_between_members_as_percent_of_their_mean_size": 33.3}, "ωB97M-V against r²SCAN+rVV10": {"on_each_member's_sign": {"agree": 4, "disagree": 0}, "on_each_pair's_order": {"agree": 3, "disagree": 0, "too_close_to_tell": 3}, "mean_difference": -0.055, "mean_absolute_difference_as_percent_of_the_mean_size": 5.9, "mean_absolute_difference_in_changes_between_members_as_percent_of_their_mean_size": 27.8}}}]}